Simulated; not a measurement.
{"subject": "a clean grain boundary", "material": "TiB2 (AlB2 type)", "boundary": "(10-13)[1-210] symmetric tilt boundary", "method": "Plane-wave PAW DFT in our DFT code, at 0 K, without vibrations or spin–orbit coupling. The cell is a periodic bicrystal of 78 atoms, with two equivalent boundaries about 13 Å apart. r²SCAN relaxed its atoms (to 0.01 eV/Å, from a shaken start in place of the program's test for saddles) and its third vector, with the other two held at r²SCAN's bulk lattice. The boundary's energy is the bicrystal's excess over the perfect crystal, on the same k-points in the plane. The work of separation is the energy to part one boundary into two faces in the same repeat, so it has no plastic work and no larger reconstruction. The faces are as the cut leaves them, and may keep part of the boundary. r²SCAN relaxed the faces on a coarser mesh, and their energy is on the bicrystal's. The values in PBEsol and RPBE are single points on r²SCAN's structures, scaled evenly to each method's own bulk volume. The bicrystal's mesh has 138 k-points, a Gaussian smearing of 0.15 eV is extrapolated to none, and the smooth cutoff's middle is 450 eV in r²SCAN, 450 eV in PBEsol and 450 eV in RPBE. The search for lower electronic states was on for these energies.", "search": "Potentials only proposed the structures. 466 trials, many with annealing, varied the grains' slide and the boundary's number of atoms, in repeats of up to 2 coincidence cells, at the crystal's own composition. Most ran on the learned potential NEP89, and the learned potential PET-MAD ranked the best. The first two searches, which were independent, ended on the same energy. No other form came close on the potential, and r²SCAN relaxed this one. The cut is the weakest that the potential found among 62 flat and wavy ones, with the two weakest compared in r²SCAN.", "lab_check": "Our energies of conducting compounds' boundaries have no lab check, as we found no usable measurement.", "our_tests": "These are of samples from all our crystals. Of 62 boundaries searched again, about three times as long and from other seeds, 4 fell by 3 to 5% in energy and no other by over 1%. In 30, grains 1.7 times as thick changed the energy by 1.3% on average (at most 6.5%), and the excess volume by 0.03 Å (10% of its mean). Relaxing 13 again, with no symmetry and the program's own tolerances and test for saddles, left 12 within 0.5%, while one grain of the other transformed. On six, VASP's r²SCAN was within 3% of our DFT code's in the work of separation, and in the energy within 4%, or 0.003 J/m² for a twin of 0.02.", "doubts": ["Its work of separation is an upper bound, as a larger repeat or a further search may find a weaker cut."], "geometry": {"relation": "The upper grain is the lower one turned by 180° about the boundary's normal.", "disorientation_deg": 45, "lower_grain's_directions": {"x": "[1-210]", "y": "[30-3-2]"}, "r²SCAN_lattice_constants_A": [3.025, 3.025, 3.222], "in_series": ["symmetric tilt about [1-210], at 45° (the tilt angle, which is 0° on (0001))", "twins by 180° about the boundary's normal"]}, "boundary_energy_J_m2": {"r²SCAN": 2.694, "PBEsol": 2.734, "RPBE": 2.491}, "work_of_separation_J_m2": {"r²SCAN": 5.28, "PBEsol": 5.76, "RPBE": 4.68}, "agreement": "The methods agree on the sign of the boundary's energy, and span 9% of r²SCAN's value. The methods agree on the sign of the work of separation, and span 20% of r²SCAN's value.", "r²SCAN_plain_faces": {"about": "r²SCAN relaxed the perfect crystal's slab, 14 Å thick or more and in its smallest repeat, at the flat cut on this plane that the potential found weakest. Where the grains' planes differ, it's the mean of their two slabs. The work to those faces is the work of that cleaving less the boundary's energy.", "work_of_cleaving_the_perfect_crystal_J_m2": 7.96, "work_of_separation_to_those_faces_J_m2": 5.27}, "r²SCAN_form": {"about": "A bond joins unlike atoms within 2.97 Å, so any between like atoms go uncounted. An atom is disturbed if its nearest shells, of twelve or more atoms, lie, as a root mean square, over a tenth of the shortest bond from their places in either grain. A hole's radius is the distance from its middle to the nearest nucleus. Counts are for one boundary.", "excess_volume_A3_per_A2": 0.3, "repeat_in_coincidence_cells": 1, "repeat's_area_A2": 25.7, "the_boundary's_plane_is": "a mirror", "disturbed_atoms_per_nm2": 35.0, "net_bonds_missing_per_nm2": 23.4, "bonds_cut_in_separation_per_nm2": 46.7, "shortest_distances_A": {"bicrystal": {"B–B": 1.73, "B–Ti": 2.25, "Ti–Ti": 2.56}, "bulk": {"B–B": 1.75, "B–Ti": 2.38, "Ti–Ti": 3.02}}, "roomiest_hole's_radius_A": {"bicrystal": 1.94, "bulk": 1.63}}, "r²SCAN_sites": {"about": "The 7 most disturbed of the boundary's unlike sites, and then the bulk's.", "columns": ["element", "height_over_the_boundary_A", "in_each_repeat", "bonds", "shortest_bond_A", "mean_bond_A", "voronoi_volume_A3", "bader_charge_e", "moment_muB"], "rows": [["B", 0.0, 1, 6, 2.53, 2.58, 8.1, -0.28, 0.0], ["B", 0.0, 1, 6, 2.36, 2.37, 9.0, -1.29, -0.01], ["Ti", 0.0, 1, 12, 2.33, 2.44, 12.0, 1.48, -0.03], ["Ti", 1.28, 2, 9, 2.25, 2.35, 11.4, 1.34, -0.24], ["B", 0.92, 2, 4, 2.33, 2.38, 7.5, -0.5, 0.0], ["B", 1.34, 2, 5, 2.33, 2.37, 7.8, -0.68, 0.0], ["Ti", 2.12, 2, 12, 2.33, 2.42, 10.7, 1.53, -0.03], ["Ti", "bulk", null, 12, 2.38, 2.38, 10.3, 1.54, 0.0], ["B", "bulk", null, 6, 2.38, 2.38, 7.6, -0.77, 0.0]]}, "r²SCAN_structure": {"about": "The relaxed bicrystal, in Cartesian Å. One boundary lies at z = 13.22, and the other at about 0.", "cell": [[3.025, 0.0, 0.0], [-1.512, 8.494, 0.0], [0.0, 0.0, 26.431]], "atoms": ["B 1.51 1.63 0.00", "B 0.00 0.73 0.00", "Ti 1.51 5.38 0.00", "B 1.51 3.24 0.92", "Ti 0.00 7.94 1.28", "B 0.00 4.03 1.34", "B 0.00 5.67 1.92", "Ti 0.00 1.84 2.12", "B 1.51 6.47 2.27", "B 1.51 8.09 3.01", "Ti 1.51 4.25 3.10", "B 1.51 0.42 3.30", "B 1.51 2.04 3.96", "Ti 0.00 6.67 4.12", "B 0.00 2.84 4.28", "B 0.00 4.46 4.94", "Ti 0.00 0.62 5.12", "B 1.51 5.26 5.28", "B 1.51 6.88 5.95", "Ti 1.51 3.04 6.11", "B 0.00 7.69 6.27", "B 1.51 0.81 6.95", "Ti 0.00 5.46 7.10", "B 0.00 1.62 7.27", "B 0.00 3.23 7.94", "Ti 1.51 7.87 8.10", "B 1.51 4.04 8.28", "B 1.51 5.65 8.93", "Ti 1.51 1.82 9.10", "B 0.00 6.46 9.26", "B 0.00 8.07 9.91", "Ti 0.00 4.24 10.11", "B 0.00 0.40 10.21", "B 0.00 2.02 10.94", "Ti 1.51 6.66 11.10", "B 1.51 2.83 11.30", "B 1.51 4.46 11.87", "Ti 1.51 0.56 11.94", "B 0.00 5.25 12.30", "B 0.00 6.86 13.22", "B 1.51 7.76 13.22", "Ti 0.00 3.12 13.22", "B 0.00 5.25 14.13", "Ti 1.51 0.56 14.49", "B 1.51 4.46 14.56", "B 1.51 2.83 15.13", "Ti 1.51 6.66 15.33", "B 0.00 2.02 15.49", "B 0.00 0.40 16.22", "Ti 0.00 4.24 16.32", "B 0.00 8.07 16.52", "B 0.00 6.46 17.17", "Ti 1.51 1.82 17.33", "B 1.51 5.65 17.50", "B 1.51 4.04 18.15", "Ti 1.51 7.87 18.34", "B 0.00 3.23 18.49", "B 0.00 1.62 19.16", "Ti 0.00 5.46 19.33", "B 1.51 0.81 19.48", "B 0.00 7.69 20.16", "Ti 1.51 3.04 20.32", "B 1.51 6.88 20.48", "B 1.51 5.26 21.15", "Ti 0.00 0.62 21.31", "B 0.00 4.46 21.49", "B 0.00 2.84 22.15", "Ti 0.00 6.67 22.31", "B 1.51 2.04 22.47", "B 1.51 0.42 23.13", "Ti 1.51 4.25 23.33", "B 1.51 8.09 23.43", "B 1.51 6.47 24.16", "Ti 0.00 1.84 24.31", "B 0.00 5.67 24.51", "B 0.00 4.03 25.09", "Ti 0.00 7.94 25.15", "B 1.51 3.24 25.51"]}, "notes_on_the_results": {"doubts": ["In r²SCAN the bicrystal is spin-polarised.", "In r²SCAN, PBEsol and RPBE the cleaved cell is spin-polarised."]}, "run_times": ["search for the boundary's low forms, on the learned potential NEP89 (in LAMMPS) and the learned potential PET-MAD, 2 runs: 327 to 340 s each on 16 vCPUs (AMD EPYC, Intel Xeon).", "r²SCAN relaxation of the bulk, in our DFT code (3 atoms): 21 s on 16 vCPUs (AMD EPYC).", "r²SCAN relaxation of one form of the boundary, with single points of it and of the perfect crystal, in our DFT code (78 atoms): 274 s on 16 vCPUs (Intel Xeon).", "r²SCAN single points of the bicrystal and the perfect crystal, in our DFT code (78 atoms): 56 s on one H100.", "search for the weakest cut, on the learned potential PET-MAD (78 atoms): 58 s on 16 vCPUs (AMD EPYC).", "r²SCAN relaxation and single point of the cleaved cell, in our DFT code, 2 runs (78 atoms): 73 to 85 s each on one H100.", "PBEsol relaxation of the bulk, in our DFT code (3 atoms): 17 s on 16 vCPUs (AMD EPYC).", "PBEsol single points of the bicrystal and the perfect crystal, in our DFT code (39 atoms): 292 s on 16 vCPUs (AMD EPYC).", "PBEsol single point of the cleaved cell, in our DFT code (78 atoms): 969 s on 16 vCPUs (Intel Xeon).", "RPBE relaxation of the bulk, in our DFT code (3 atoms): 17 s on 16 vCPUs (AMD EPYC).", "RPBE single points of the bicrystal and the perfect crystal, in our DFT code (39 atoms): 539 s on 16 vCPUs (AMD EPYC).", "RPBE single point of the cleaved cell, in our DFT code (78 atoms): 633 s on 16 vCPUs (AMD EPYC).", "search for the perfect crystal's weakest flat cut, on the learned potential PET-MAD (45 atoms): 23 s on 8 vCPUs (AMD EPYC).", "r²SCAN relaxation and single point of the cleaved cell, in our DFT code (45 atoms): 700 s on 16 vCPUs (AMD EPYC)."]}